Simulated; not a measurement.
{"material": "Fm-3m NiO(100) on Fd-3m Ge(100)", "family": "junctions of semiconductors and insulators", "design": {"substrate": "Ge", "film": "NiO", "fit": 1}, "method": "One abrupt interface between two stoichiometric slabs in vacuum, at 0 K, with the film strained to the substrate. Indices are on the axes of each space group's standard setting. Each crystal was relaxed beforehand in r²SCAN+rVV10 in VASP. The learned potential PET-MAD ranked its faces and endings, and with D3 chose the arrangement, and but for magnetic metals and some other magnets set the film's thinning and inner displacements and each slab's far face, which DFT holds as they are. r²SCAN+rVV10 in our DFT code (PAW, 480 eV, dipole correction) relaxed up to 6 Å on each side of the interface, and the same atoms of each slab alone, for up to three pairs of endings. The values are those of the pair with the highest work of separation less the cost of its two cuts, which is the potential's less what the bare slabs gain in DFT. Band edges are those of the unstrained bulk crystals in HSE06, plus any spin–orbit shift from r²SCAN in VASP, lined up by the atoms' potentials in each slab's middle, and followed to the interface along any field there.", "check_against_measurements": {"summary": "The valence offsets were compared with published measurements on 103 pairs, whatever face was measured, and the conduction offsets on 40, many of them derived from measured gaps. They were 0.91 and 0.93 eV off (root mean square). Half of the valence offsets were within 0.38 eV, but 19 missed by over 1 eV, and the worst by 3.9 eV. Sorted afterwards, those with a face that is said to be made neutral by a partly filled plane, or with a warning of a field, did no better than predicting no change, and those with a gap of over 6 eV were about 1.2 eV off. The work and the dipole are unchecked. About a fifth of the library was added after this comparison: most of its magnets, ordered alloys and semimetals, every crystal of over 24 atoms, and those with Pr, Nd or a noble gas.", "properties": {"valence offset": {"bar": "missed, with a mean error in a change of 0.92 eV, against a bar of 0.35 and 1.76 for predicting no change", "least_change_taken_as_resolved": "0.95 eV"}, "conduction offset": {"bar": "missed, with a mean error in a change of 0.70 eV, against a bar of 0.35 and 1.42 for predicting no change", "least_change_taken_as_resolved": "0.95 eV"}}}, "known_limit": "Our DFT code often warns that a k-mesh, which is shifted off Γ, lacks the crystal's symmetry. For 107 bulk crystals with that warning, the HSE06 gaps were within 0.1 eV of VASP's. Its effect on the slabs is untested.", "warnings": ["HSE06 can miss a magnet's gap by over 1 eV. It makes those of iron(III)'s and chromium(III)'s oxides too wide, and those of manganese(II)'s compounds too narrow.", "Nothing tests how far the two crystals would react in time, or whether this interface could be grown. Other faces, endings or oxygen contents can give very different values."], "substrate": {"formula": "Ge", "space_group": "Fd-3m", "lattice_lengths_A": [5.658, 5.658, 5.658], "face": "(100)", "cells_in_the_ending": 1, "outer_planes_before_relaxing": "Ge, Ge at 1.4 Å, Ge at 2.8 Å", "hse06_gap_eV": 0.67, "r2scan_rvv10_gap_without_spin_orbit_coupling_eV": 0.44, "spin_orbit_coupling_included": true, "bare_ionisation_energy_eV": 4.52, "bare_electron_affinity_eV": 3.85}, "film": {"formula": "NiO", "space_group": "Fm-3m", "lattice_lengths_A": [4.149, 4.149, 4.149], "face": "(100)", "cells_in_the_ending": 1, "outer_planes_before_relaxing": "Ni₂O₂, Ni₂O₂ at 2.1 Å", "on_the_relaxed_bare_face": "each element's outermost atom lies at a depth of 0.0 Å for O and 0.0 Å for Ni", "space_group_note": "The group is that without the spins. The cell was relaxed in a magnetic order of lower symmetry.", "note": "The lattice lengths are the unstrained crystal's, and the bare levels the strained film's.", "hse06_gap_eV": 4.63, "r2scan_rvv10_gap_without_spin_orbit_coupling_eV": 2.4, "spin_orbit_coupling_included": false, "bare_ionisation_energy_eV": 5.99, "bare_electron_affinity_eV": 1.37}, "fit": "2 cells of NiO(100) on 2 of Ge(100), with [011] along [001], in 32.0 Å² and 108 atoms; the film is strained by −3.5% and −3.7% in the plane and +2.1% along its normal", "values": {"valence_offset_eV": -1.65, "conduction_offset_eV": 2.31, "work_of_separation_J_per_m2": 1.11, "shortest_distance_across_A": 2.4, "interface_dipole_eV": -0.18, "alignment": "straddling (type I), with the lower conduction edge in Ge and the higher valence edge in Ge"}, "standard_errors": {}, "definitions": {"valence_offset_eV": "The film's valence edge less the substrate's.", "conduction_offset_eV": "The film's conduction edge less the substrate's.", "work_of_separation_J_per_m2": "The energy to part the interface into two relaxed slabs, with the film still strained.", "shortest_distance_across_A": "The shortest distance between an atom of the substrate and one of the film.", "interface_dipole_eV": "How far joining raises the film's levels against the substrate's, from where a common vacuum level puts them."}, "search": ["the learned potential PET-MAD, with D3's dispersion, relaxed 32 placings, and has a work of separation of 0.59 J/m² for this one", "Ge ends, before relaxing and in one cell of its face, in Ge, Ge at 1.4 Å, Ge at 2.8 Å", "NiO ends, before relaxing and in one cell of its face, in Ni₂O₂, Ni₂O₂ at 2.1 Å", "the far face of Ge, away from the interface, is capped with hydrogen, which the count of atoms includes", "the potential has no spin, and was given Mg in place of Ni"], "other_endings": [], "bonding": "shortest distance across 2.40 Å (Ni–Ge, the film's atom first); contacts within 1.17 times their covalent radii and 0.7 Å of both atoms' shortest: Ni–Ge 6.2 per nm² at 2.40–2.41 Å", "magnetism": ["bulk NiO is antiferromagnetic, with 1.6 µB on Ni, which came lowest from 3 collinear starts in VASP's r²SCAN before it was relaxed, by 170 meV for each magnetic atom; longer and non-collinear orders weren't tried, and the real crystal's may differ", "in our DFT code's spheres, which differ from VASP's, its magnetic atoms nearest the interface have 1.2 to 1.5 µB on Ni, against 1.5 µB on Ni at the bare face; inside the slab they have 1.5 µB on Ni", "NiO's cells are counted as magnetic ones, and its slab's moments needn't cancel", "with spins started as in the bulk, the joined cell has 0.0 µB, and its parts 0.0"], "moments_of_the_structures_atoms_bohr_magnetons": [0.0, 0.0, -0.0, -0.0, 0.0, 0.0, 0.0, -0.0, 0.0, 0.0, -0.0, -0.0, 0.0, 0.0, -0.0, -0.08, 0.0, -0.0, 0.0, 0.0, 0.0, 0.0, -0.0, 0.0, 0.0, 0.0, 0.0, 0.0, 0.0, 0.0, 0.0, 0.0, 0.0, 0.08, 0.0, -0.0, 1.53, 0.06, -1.53, -0.06, 1.54, -0.03, -1.54, 0.03, 1.53, -0.0, -1.53, 0.0, 1.54, -0.0, -1.54, 0.0, 1.54, -0.0, -1.54, 0.0, 1.54, -0.0, -1.54, -0.0, 1.54, -0.0, -1.53, 0.0, 1.54, 0.04, -1.54, 0.02, 1.51, -0.05, -1.2, 0.05, 1.53, 0.06, -1.53, -0.06, 1.54, -0.03, -1.54, 0.03, 1.53, -0.0, -1.53, 0.0, 1.54, -0.0, -1.54, 0.0, 1.54, -0.0, -1.54, 0.0, 1.54, 0.0, -1.54, 0.0, 1.53, -0.01, -1.54, 0.0, 1.53, -0.02, -1.54, -0.04, 1.2, -0.04, -1.51, 0.04], "structure": {"cell_A": [[4.001, 4.001, 0.0], [-4.001, 4.001, 0.0], [0.0, 0.0, 56.0]], "symbols": "Ge Ge Ge Ge Ge Ge Ge Ge Ge Ge Ge Ge Ge Ge Ge Ge H H Ge Ge Ge Ge Ge Ge Ge Ge Ge Ge Ge Ge Ge Ge Ge Ge H H Ni O Ni O Ni O Ni O Ni O Ni O Ni O Ni O Ni O Ni O Ni O Ni O Ni O Ni O Ni O Ni O Ni O Ni O Ni O Ni O Ni O Ni O Ni O Ni O Ni O Ni O Ni O Ni O Ni O Ni O Ni O Ni O Ni O Ni O Ni O Ni O", "substrate_atoms": 36, "positions_from_the_learned_potential_A": [[0.01, 2.01, 7.76], [0.0, 0.01, 9.14], [-2.0, 4.01, 10.55], [2.0, 2.0, 11.97], [-0.0, 2.0, 13.39], [-0.0, 4.0, 14.8], [2.0, 4.0, 16.22], [-2.0, 6.0, 17.63], [0.0, 2.0, 19.05], [0.0, 0.0, 20.46], [-2.0, 4.0, 21.87], [-2.0, 6.0, 23.29], [-0.0, 2.0, 24.76], [-0.01, 7.92, 26.14], [-2.02, 4.04, 27.59], [1.37, 1.99, 29.03], [1.19, 2.02, 6.82], [-1.19, 2.01, 6.82], [0.01, 6.01, 7.76], [0.0, 4.01, 9.14], [2.0, 4.01, 10.55], [-2.0, 2.0, 11.97], [-0.0, 6.0, 13.39], [-0.0, 8.0, 14.8], [-2.0, 4.0, 16.22], [-2.0, 2.0, 17.63], [0.0, 6.0, 19.05], [-0.0, 4.0, 20.46], [2.0, 4.0, 21.87], [2.0, 6.0, 23.29], [-0.0, 6.0, 24.66], [-0.01, 4.08, 26.14], [1.98, 3.95, 27.59], [-1.24, 1.99, 28.76], [1.19, 6.02, 6.82], [-1.19, 6.01, 6.82], [3.84, 4.01, 49.18], [-0.17, 6.01, 49.18], [1.83, 6.01, 49.17], [1.83, 4.01, 49.18], [-0.17, 6.01, 47.03], [1.83, 6.01, 47.01], [1.83, 4.01, 47.03], [3.83, 4.01, 47.01], [1.84, 6.01, 44.88], [1.83, 4.01, 44.86], [3.84, 4.01, 44.88], [-0.17, 6.01, 44.86], [1.84, 4.01, 42.73], [3.84, 4.01, 42.73], [-0.17, 6.01, 42.73], [1.84, 6.01, 42.73], [3.84, 4.01, 40.61], [-0.16, 6.01, 40.61], [1.84, 6.01, 40.61], [1.84, 4.01, 40.61], [-0.16, 6.0, 38.49], [1.84, 6.0, 38.49], [1.84, 4.0, 38.49], [3.84, 4.0, 38.49], [1.84, 6.0, 36.32], [1.84, 4.0, 36.38], [3.84, 4.0, 36.32], [-0.16, 6.0, 36.38], [1.84, 4.0, 34.15], [3.84, 4.0, 34.22], [-0.16, 6.0, 34.15], [1.84, 6.0, 34.23], [3.84, 4.0, 32.05], [-0.16, 6.0, 32.04], [1.84, 6.0, 31.92], [1.84, 4.0, 32.05], [1.83, 2.01, 49.18], [-2.17, 4.01, 49.18], [-0.17, 4.01, 49.17], [-0.17, 2.01, 49.18], [-2.17, 4.01, 47.03], [-0.17, 4.01, 47.01], [-0.17, 2.01, 47.03], [1.83, 2.01, 47.01], [-0.17, 4.01, 44.88], [-0.17, 2.01, 44.86], [1.84, 2.01, 44.88], [-2.17, 4.01, 44.86], [-0.17, 2.01, 42.73], [1.84, 2.01, 42.73], [-2.17, 4.01, 42.73], [-0.17, 4.01, 42.73], [1.84, 2.01, 40.61], [-2.16, 4.01, 40.61], [-0.16, 4.01, 40.61], [-0.16, 2.01, 40.61], [-2.16, 4.0, 38.49], [-0.16, 4.0, 38.49], [-0.16, 2.0, 38.49], [1.84, 2.0, 38.49], [-0.16, 4.0, 36.32], [-0.16, 2.0, 36.38], [1.84, 2.0, 36.32], [-2.16, 4.0, 36.38], [-0.16, 2.0, 34.16], [1.84, 2.0, 34.24], [-2.16, 4.0, 34.15], [-0.16, 4.0, 34.22], [1.84, 2.0, 31.86], [-2.16, 4.0, 32.05], [-0.16, 4.0, 32.05], [-0.16, 2.0, 32.09]], "relaxed_positions_A": [[0.01, 2.01, 7.76], [0.0, 0.01, 9.14], [-2.0, 4.01, 10.55], [2.0, 2.0, 11.97], [0.0, 2.0, 13.39], [0.0, 4.0, 14.8], [2.0, 4.0, 16.22], [-2.0, 6.0, 17.63], [0.0, 2.0, 19.05], [0.0, 0.0, 20.46], [-2.0, 4.0, 21.87], [-2.0, 6.0, 23.29], [-0.01, 2.0, 24.8], [-0.03, 7.93, 26.21], [-2.04, 4.01, 27.68], [1.27, 2.0, 29.0], [1.19, 2.02, 6.82], [-1.19, 2.01, 6.82], [0.01, 6.01, 7.76], [0.0, 4.01, 9.14], [2.0, 4.01, 10.55], [-2.0, 2.0, 11.97], [0.0, 6.0, 13.39], [0.0, 8.0, 14.8], [-2.0, 4.0, 16.22], [-2.0, 2.0, 17.63], [0.0, 6.0, 19.05], [0.0, 4.0, 20.46], [2.0, 4.0, 21.87], [2.0, 6.0, 23.29], [-0.0, 6.0, 24.7], [-0.03, 4.07, 26.21], [1.96, 4.0, 27.68], [-1.38, 2.01, 28.99], [1.19, 6.02, 6.82], [-1.19, 6.01, 6.82], [3.88, 4.01, 48.56], [-0.12, 6.01, 48.57], [1.88, 6.01, 48.56], [1.88, 4.01, 48.57], [-0.12, 6.01, 46.42], [1.88, 6.01, 46.39], [1.88, 4.01, 46.42], [3.88, 4.01, 46.4], [1.88, 6.01, 44.27], [1.88, 4.01, 44.25], [3.88, 4.01, 44.27], [-0.12, 6.01, 44.25], [1.88, 4.01, 42.12], [3.88, 4.01, 42.12], [-0.12, 6.01, 42.12], [1.88, 6.01, 42.12], [3.88, 4.01, 40.0], [-0.12, 6.01, 40.0], [1.88, 6.01, 40.0], [1.88, 4.01, 40.0], [-0.12, 6.01, 37.88], [1.88, 6.01, 37.88], [1.88, 4.01, 37.88], [3.88, 4.01, 37.88], [1.89, 6.0, 35.75], [1.89, 4.0, 35.76], [3.89, 4.0, 35.76], [-0.11, 6.0, 35.76], [1.9, 3.99, 33.62], [3.9, 3.99, 33.64], [-0.1, 5.99, 33.6], [1.9, 5.99, 33.64], [3.92, 3.96, 31.57], [-0.08, 5.98, 31.47], [1.96, 5.98, 31.31], [1.92, 3.99, 31.53], [1.88, 2.01, 48.56], [-2.12, 4.01, 48.57], [-0.12, 4.01, 48.56], [-0.12, 2.01, 48.57], [-2.12, 4.01, 46.42], [-0.12, 4.01, 46.39], [-0.12, 2.01, 46.42], [1.88, 2.01, 46.4], [-0.12, 4.01, 44.27], [-0.12, 2.01, 44.25], [1.88, 2.01, 44.27], [-2.12, 4.01, 44.25], [-0.12, 2.01, 42.12], [1.88, 2.01, 42.12], [-2.12, 4.01, 42.12], [-0.12, 4.01, 42.12], [1.88, 2.01, 40.0], [-2.12, 4.01, 40.0], [-0.12, 4.01, 40.0], [-0.12, 2.01, 40.0], [-2.12, 4.01, 37.88], [-0.12, 4.01, 37.88], [-0.12, 2.01, 37.88], [1.88, 2.01, 37.88], [-0.11, 4.0, 35.76], [-0.11, 2.0, 35.76], [1.9, 2.0, 35.75], [-2.11, 4.0, 35.76], [-0.1, 1.99, 33.65], [1.91, 1.99, 33.63], [-2.1, 3.99, 33.62], [-0.1, 4.0, 33.64], [1.89, 1.98, 31.32], [-2.08, 3.98, 31.53], [-0.08, 4.0, 31.57], [-0.08, 1.98, 31.63]], "largest_force_eV_per_A": 0.034}, "run_times": ["structure search with the learned potential PET-MAD and D3 (108 atoms): 111 s on 16 vCPUs (Intel Xeon).", "r²SCAN+rVV10 potentials and edges of a bulk crystal in our DFT code, 2 runs (2 to 4 atoms): 3 to 7 s each on 16 vCPUs (AMD EPYC).", "HSE06 band edges of a bulk crystal in our DFT code, 2 runs (2 to 4 atoms): 4 to 9 s each on 16 vCPUs (AMD EPYC).", "r²SCAN+rVV10 relaxation of a slab in our DFT code, 5 runs (36 to 108 atoms): 77 to 3,773 s each on 16 vCPUs (AMD EPYC, Intel Xeon).", "r²SCAN+rVV10 single point of a slab in our DFT code, 3 runs (36 to 108 atoms): 17 to 269 s each on 16 vCPUs (AMD EPYC)."]}